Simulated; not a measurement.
{"material": "Pm-3m YPd₃(100) on Pnma SrH₂(011)", "family": "metals on semiconductors and insulators", "design": {"substrate": "SrH2", "film": "YPd3", "fit": 1}, "method": "One abrupt interface between two stoichiometric slabs in vacuum, at 0 K, with the film strained to the substrate. Indices are on the axes of each space group's standard setting. Each crystal was relaxed beforehand in r²SCAN+rVV10 in VASP. The learned potential PET-MAD ranked its faces and endings, and with D3 chose the arrangement, and but for magnetic metals and some other magnets set the film's thinning and inner displacements and each slab's far face, which DFT holds as they are. r²SCAN+rVV10 in our DFT code (PAW, 480 eV, dipole correction) relaxed up to 6 Å on each side of the interface, and the same atoms of each slab alone, for up to three pairs of endings. The values are those of the pair with the highest work of separation less the cost of its two cuts, which is the potential's less what the bare slabs gain in DFT. Band edges are those of the unstrained bulk crystals in HSE06, plus any spin–orbit shift from r²SCAN in VASP, lined up by the atoms' potentials in each slab's middle, and followed to the interface along any field there.", "check_against_measurements": {"summary": "The barriers were compared with published measurements on 249 pairs, whatever face was measured and with a pair's two barriers related by its measured gap, and were 0.45 eV off for electrons and 0.53 for holes (root mean square), with the largest misses on wide gaps. Their differences between two substrates under one metal beat predicting none, though for electrons only narrowly without the gaps of over 5 eV, but those between two metals on one substrate didn't: they were 0.44 eV off against 0.38, though 70% of those measured at 0.2 eV or more had the right sign. The works were compared with those of 62 pairs, mostly from liquid drops on ceramics or glass and then raised by 28% (the median by which the solid metals' calculated surface energies exceed their liquids' measured surface tensions), and were 0.76 J/m² too high on average, most of all on nitrides, SiC and diamond, and their differences were worse than predicting none (1.04 against 0.54 J/m²). The dipole is unchecked. Where two metals' barriers were calculated to differ by 0.65 eV or more, the measured difference was typically a third of that, so a ranking of metals is the calculation's, and may not hold in real contacts. The 25 electron barriers that were calculated at 0.6 eV or less, with 1.5 eV or more for holes, were 0.5 eV too low on average. About a fifth of the library was added after this comparison: most of its magnets, ordered alloys and semimetals, every crystal of over 24 atoms, and those with Pr, Nd or a noble gas. Eleven electron barriers with those metals, seven of them Cr's, were then 0.77 eV off, or 0.43 without Cr on BN, which was 2.2 eV too low. Three more were stopped unfinished.", "properties": {"electron barrier": {"bar": "missed, with an error in a change of substrate of 0.63 eV, against a bar of 0.40 and 1.31 for predicting no change", "least_change_taken_as_resolved": "0.65 eV"}, "hole barrier": {"bar": "missed, with an error in a change of substrate of 0.80 eV, against a bar of 0.40 and 1.71 for predicting no change", "least_change_taken_as_resolved": "0.8 eV"}}, "failed": {"a barrier's change between two metals on one substrate": "an error of 0.44 eV, against a bar of 0.40 and 0.38 for predicting no change", "work of separation": "an error in a change of 1.04 J/m², against a bar of 0.45 and 0.54 for predicting no change"}}, "known_limit": "Against measurements of liquid metals on crystals with a gap, this method's works of separation did worse than predicting no change. They are those of ideal, clean faces, and can be many times the measured ones, above all on diamond, SiC and nitrides.", "warnings": ["Nothing tests how far the two crystals would react in time, or whether this interface could be grown. Other faces, endings or oxygen contents can give very different values."], "caution": "Some of these results are doubtful; see the notes after them.", "substrate": {"formula": "SrH2", "space_group": "Pnma", "lattice_lengths_A": [6.319, 3.831, 7.287], "face": "(011)", "cells_in_the_ending": 1, "outer_planes_before_relaxing": "H₂, Sr₂H₂ at 0.9 Å, Sr₂H₂ at 2.0 Å, H₂ at 2.9 Å", "on_the_relaxed_bare_face": "each element's outermost atom lies at a depth of 0.0 Å for H and 0.7 Å for Sr", "hse06_gap_eV": 4.21, "r2scan_rvv10_gap_without_spin_orbit_coupling_eV": 3.66, "spin_orbit_coupling_included": true, "bare_ionisation_energy_eV": 5.57, "bare_electron_affinity_eV": 1.36}, "film": {"formula": "YPd3", "space_group": "Pm-3m", "lattice_lengths_A": [4.083, 4.083, 4.083], "face": "(100)", "cells_in_the_ending": 1, "outer_planes_before_relaxing": "Pd₂, YPd at 2.0 Å", "on_the_relaxed_bare_face": "each element's outermost atom lies at a depth of 0.0 Å for Pd and 1.9 Å for Y", "note": "The lattice lengths are the unstrained crystal's, and the bare levels the strained film's.", "bare_work_function_eV": 4.77}, "fit": "6 cells of YPd₃(100) on 2 of SrH₂(011), with [010] along [01-1], in 104.0 Å² and 216 atoms; the film is strained by +3.2% and +0.8% in the plane and −2.0% along its normal", "values": {"electron_barrier_eV": 1.22, "hole_barrier_eV": 2.99, "work_of_separation_J_per_m2": 1.97, "shortest_distance_across_A": 1.7, "interface_dipole_eV": 2.18}, "standard_errors": {}, "definitions": {"electron_barrier_eV": "The substrate's conduction edge less the Fermi level.", "hole_barrier_eV": "The Fermi level less the substrate's valence edge.", "work_of_separation_J_per_m2": "The energy to part the interface into two relaxed slabs, with the film still strained.", "shortest_distance_across_A": "The shortest distance between an atom of the substrate and one of the film.", "interface_dipole_eV": "How far joining raises the film's levels against the substrate's, from where a common vacuum level puts them."}, "search": ["the learned potential PET-MAD, with D3's dispersion, relaxed 32 placings of 2 pairs of endings, and has a work of separation of 1.98 J/m² for this one", "SrH₂ ends, before relaxing and in one cell of its face, in H₂, Sr₂H₂ at 0.9 Å, Sr₂H₂ at 2.0 Å, H₂ at 2.9 Å", "YPd₃ ends, before relaxing and in one cell of its face, in Pd₂, YPd at 2.0 Å"], "other_endings": ["in the same DFT with YPd₃ ending in YPd, Pd₂ at 2.0 Å, which ranks 0.70 J/m² behind: electron barrier 0.77 eV, hole barrier 3.44 eV, dipole +1.45 eV and work of separation 1.27 J/m², with a bare work function of 3.59 eV for YPd₃ and Pd–H nearest across (its joined cell's furthest atom, of H, moved 0.83 Å)"], "bonding": "shortest distance across 1.70 Å (Pd–H, the film's atom first); contacts within 1.17 times their covalent radii and 0.7 Å of both atoms' shortest: Pd–H 14.4 per nm² at 1.70–1.92 Å, Pd–Sr 1.0 per nm² at 2.86 Å", "structure": {"cell_A": [[0.0, 8.232, 0.0], [-12.638, 0.0, 0.0], [0.0, 0.0, 44.8]], "symbols": "H H H H Sr Sr Sr Sr H H H H H H H H Sr Sr Sr Sr H H H H H H H H Sr Sr Sr Sr H H H H H H H H Sr Sr Sr Sr H H H H H H H H Sr Sr Sr Sr H H H H H H H H Sr Sr Sr Sr H H H H H H H H Sr Sr Sr Sr H H H H H H H H Sr Sr Sr Sr H H H H H H H H Sr Sr Sr Sr H H H H H H H H Sr Sr Sr Sr H H H H H H H H Sr Sr Sr Sr H H H H H H H H Sr Sr Sr Sr H H H H Y Pd Pd Pd Y Pd Pd Pd Y Pd Pd Pd Y Pd Pd Pd Y Pd Pd Pd Y Pd Pd Pd Y Pd Pd Pd Y Pd Pd Pd Y Pd Pd Pd Y Pd Pd Pd Y Pd Pd Pd Y Pd Pd Pd Y Pd Pd Pd Y Pd Pd Pd Y Pd Pd Pd Y Pd Pd Pd Y Pd Pd Pd Y Pd Pd Pd", "substrate_atoms": 144, "positions_from_the_learned_potential_A": [[-0.48, 2.38, 7.06], [-2.68, 6.49, 7.07], [-5.35, 4.77, 7.57], [-4.13, 0.65, 7.57], [-1.72, 0.45, 7.79], [-1.44, 4.57, 7.79], [-4.84, 2.67, 8.64], [-4.64, 6.79, 8.65], [-0.72, 6.67, 8.77], [-2.44, 2.55, 8.77], [-6.28, 0.95, 9.73], [-3.2, 5.06, 9.73], [-0.22, 4.12, 10.15], [-2.94, 0.0, 10.16], [-5.35, 6.63, 10.99], [-4.13, 2.52, 10.99], [-1.7, 2.26, 11.11], [-1.46, 6.38, 11.11], [-4.67, 4.6, 12.07], [-4.81, 0.49, 12.07], [-0.92, 0.22, 12.21], [-2.24, 4.34, 12.21], [-6.15, 2.73, 13.06], [-3.33, 6.85, 13.06], [-0.17, 5.92, 13.54], [-2.99, 1.8, 13.54], [-5.4, 0.2, 14.39], [-4.08, 4.31, 14.39], [-1.65, 4.04, 14.53], [-1.51, 8.16, 14.53], [-4.67, 6.39, 15.46], [-4.81, 2.27, 15.46], [-0.92, 2.0, 15.6], [-2.24, 6.12, 15.6], [-6.15, 4.51, 16.45], [-3.33, 0.4, 16.45], [-0.17, 7.7, 16.93], [-2.99, 3.59, 16.93], [-5.4, 1.98, 17.78], [-4.08, 6.1, 17.78], [-1.65, 5.83, 17.92], [-1.51, 1.71, 17.92], [-4.67, 8.17, 18.85], [-4.81, 4.05, 18.85], [-0.92, 3.79, 18.99], [-2.24, 7.9, 18.99], [-6.15, 6.3, 19.84], [-3.33, 2.18, 19.84], [-0.17, 1.25, 20.33], [-2.99, 5.37, 20.33], [-5.35, 3.79, 21.2], [-4.08, 7.91, 21.18], [-1.66, 7.7, 21.33], [-1.51, 3.57, 21.33], [-4.68, 1.72, 22.23], [-4.78, 5.88, 22.24], [-0.93, 5.67, 22.39], [-2.23, 1.55, 22.44], [-6.19, 8.11, 23.28], [-3.21, 4.04, 23.44], [-0.15, 3.14, 23.61], [-3.0, 7.3, 23.72], [-5.42, 5.68, 24.54], [-4.08, 1.55, 24.54], [-1.68, 1.55, 24.82], [-1.45, 5.64, 24.74], [-4.88, 3.57, 25.52], [-4.78, 7.74, 25.66], [-0.82, 7.58, 26.46], [-0.73, 3.4, 26.38], [-5.31, 1.57, 27.21], [-3.16, 5.16, 26.66], [-6.8, 2.38, 7.06], [-9.0, 6.49, 7.07], [-11.67, 4.77, 7.57], [-10.44, 0.65, 7.57], [-8.04, 0.45, 7.79], [-7.76, 4.57, 7.79], [-11.16, 2.67, 8.64], [-10.96, 6.79, 8.65], [-7.04, 6.67, 8.77], [-8.76, 2.55, 8.77], [-12.6, 0.95, 9.73], [-9.52, 5.06, 9.73], [-6.54, 4.12, 10.15], [-9.26, 0.0, 10.16], [-11.67, 6.63, 10.99], [-10.45, 2.52, 10.99], [-8.02, 2.26, 11.11], [-7.78, 6.38, 11.11], [-10.99, 4.6, 12.07], [-11.12, 0.49, 12.07], [-7.24, 0.22, 12.21], [-8.56, 4.34, 12.21], [-12.47, 2.73, 13.06], [-9.65, 6.85, 13.06], [-6.49, 5.92, 13.54], [-9.31, 1.8, 13.54], [-11.72, 0.2, 14.39], [-10.4, 4.31, 14.39], [-7.97, 4.04, 14.53], [-7.83, 8.16, 14.53], [-10.99, 6.39, 15.46], [-11.12, 2.27, 15.46], [-7.24, 2.0, 15.6], [-8.56, 6.12, 15.6], [-12.47, 4.51, 16.45], [-9.65, 0.4, 16.45], [-6.49, 7.7, 16.93], [-9.31, 3.59, 16.93], [-11.72, 1.98, 17.78], [-10.4, 6.1, 17.78], [-7.97, 5.83, 17.92], [-7.83, 1.71, 17.92], [-10.99, 8.17, 18.85], [-11.12, 4.05, 18.85], [-7.24, 3.79, 18.99], [-8.56, 7.9, 18.99], [-12.47, 6.3, 19.84], [-9.65, 2.18, 19.84], [-6.49, 1.25, 20.33], [-9.31, 5.37, 20.33], [-11.73, 3.79, 21.15], [-10.42, 7.89, 21.18], [-7.97, 7.64, 21.29], [-7.82, 3.53, 21.3], [-11.02, 1.75, 22.17], [-11.12, 5.85, 22.19], [-7.2, 5.62, 22.36], [-8.59, 1.49, 22.32], [-12.63, 8.11, 23.45], [-9.61, 4.04, 23.17], [-6.53, 3.05, 23.62], [-9.24, 7.19, 23.69], [-11.7, 5.64, 24.48], [-10.4, 1.43, 24.42], [-8.02, 1.2, 24.63], [-7.8, 5.37, 24.67], [-10.92, 3.55, 25.37], [-11.01, 7.64, 25.61], [-7.25, 7.56, 26.25], [-8.46, 3.27, 25.63], [-11.13, 1.49, 26.98], [-9.49, 5.8, 26.53], [-1.72, 6.7, 37.74], [-12.25, 0.52, 37.51], [-12.25, 6.69, 35.71], [-1.72, 0.52, 35.72], [-1.72, 6.69, 33.68], [-12.25, 0.52, 33.69], [-12.24, 6.7, 31.71], [-1.71, 0.5, 31.72], [-1.68, 6.62, 29.78], [-12.24, 0.52, 29.67], [-0.01, 6.39, 27.64], [-1.79, 0.33, 27.61], [-10.14, 6.7, 37.74], [-8.04, 0.52, 37.51], [-8.04, 6.69, 35.71], [-10.14, 0.52, 35.72], [-10.15, 6.69, 33.68], [-8.04, 0.52, 33.69], [-8.05, 6.69, 31.71], [-10.17, 0.55, 31.72], [-10.2, 6.83, 29.66], [-8.06, 0.53, 29.88], [-8.12, 6.62, 27.48], [-9.64, 0.91, 27.68], [-5.93, 6.7, 37.74], [-3.83, 0.52, 37.51], [-3.82, 6.69, 35.71], [-5.93, 0.52, 35.72], [-5.93, 6.69, 33.68], [-3.83, 0.52, 33.69], [-3.84, 6.66, 31.7], [-5.9, 0.55, 31.7], [-5.97, 6.84, 29.64], [-3.79, 0.4, 29.7], [-3.57, 6.46, 27.8], [-6.87, 0.85, 27.42], [-1.72, 2.58, 37.74], [-12.25, 4.64, 37.51], [-12.25, 2.58, 35.71], [-1.72, 4.64, 35.72], [-1.72, 2.58, 33.68], [-12.25, 4.64, 33.69], [-12.24, 2.57, 31.7], [-1.73, 4.6, 31.73], [-1.71, 2.5, 29.75], [-12.28, 4.59, 29.73], [-12.38, 2.5, 27.67], [-1.83, 4.25, 27.46], [-10.14, 2.58, 37.74], [-8.04, 4.64, 37.51], [-8.04, 2.58, 35.71], [-10.14, 4.64, 35.72], [-10.15, 2.58, 33.68], [-8.04, 4.64, 33.69], [-8.03, 2.63, 31.7], [-10.15, 4.68, 31.68], [-10.11, 2.66, 29.69], [-8.06, 4.72, 29.71], [-8.1, 3.36, 27.32], [-10.36, 4.91, 27.79], [-5.93, 2.58, 37.74], [-3.83, 4.64, 37.51], [-3.82, 2.58, 35.71], [-5.93, 4.64, 35.72], [-5.93, 2.58, 33.68], [-3.83, 4.64, 33.69], [-3.85, 2.54, 31.68], [-5.93, 4.65, 31.65], [-6.0, 2.59, 29.59], [-3.82, 4.54, 29.74], [-3.75, 2.33, 27.78], [-5.89, 4.88, 27.83]], "relaxed_positions_A": [[-0.48, 2.38, 7.06], [-2.68, 6.49, 7.07], [-5.35, 4.77, 7.57], [-4.13, 0.65, 7.57], [-1.72, 0.45, 7.79], [-1.44, 4.57, 7.79], [-4.84, 2.67, 8.64], [-4.64, 6.79, 8.65], [-0.72, 6.67, 8.77], [-2.44, 2.55, 8.77], [-6.28, 0.95, 9.73], [-3.2, 5.06, 9.73], [-0.22, 4.12, 10.15], [-2.94, 0.0, 10.16], [-5.35, 6.63, 10.99], [-4.13, 2.52, 10.99], [-1.7, 2.26, 11.11], [-1.46, 6.38, 11.11], [-4.67, 4.6, 12.07], [-4.81, 0.49, 12.07], [-0.92, 0.22, 12.21], [-2.24, 4.34, 12.21], [-6.15, 2.73, 13.06], [-3.33, 6.85, 13.06], [-0.17, 5.92, 13.54], [-2.99, 1.8, 13.54], [-5.4, 0.2, 14.39], [-4.08, 4.31, 14.39], [-1.65, 4.04, 14.53], [-1.51, 8.16, 14.53], [-4.67, 6.39, 15.46], [-4.81, 2.27, 15.46], [-0.92, 2.0, 15.6], [-2.24, 6.12, 15.6], [-6.15, 4.51, 16.45], [-3.33, 0.4, 16.45], [-0.17, 7.7, 16.93], [-2.99, 3.59, 16.93], [-5.4, 1.98, 17.78], [-4.08, 6.1, 17.78], [-1.65, 5.83, 17.92], [-1.51, 1.71, 17.92], [-4.67, 8.17, 18.85], [-4.81, 4.05, 18.85], [-0.92, 3.79, 18.99], [-2.24, 7.9, 18.99], [-6.15, 6.3, 19.84], [-3.33, 2.18, 19.84], [-0.17, 1.25, 20.33], [-2.99, 5.37, 20.33], [-5.34, 3.78, 21.19], [-4.08, 7.89, 21.17], [-1.65, 7.68, 21.34], [-1.5, 3.56, 21.34], [-4.66, 1.71, 22.23], [-4.77, 5.87, 22.25], [-0.94, 5.65, 22.4], [-2.23, 1.54, 22.43], [-6.18, 8.08, 23.25], [-3.22, 4.01, 23.43], [-0.11, 3.1, 23.6], [-3.0, 7.29, 23.72], [-5.4, 5.67, 24.56], [-4.08, 1.54, 24.54], [-1.66, 1.52, 24.83], [-1.45, 5.62, 24.79], [-4.9, 3.54, 25.51], [-4.75, 7.75, 25.69], [-0.79, 7.6, 26.51], [-0.74, 3.4, 26.4], [-5.39, 1.62, 27.24], [-3.23, 5.12, 26.73], [-6.8, 2.38, 7.06], [-9.0, 6.49, 7.07], [-11.67, 4.77, 7.57], [-10.44, 0.65, 7.57], [-8.04, 0.45, 7.79], [-7.76, 4.57, 7.79], [-11.16, 2.67, 8.64], [-10.96, 6.79, 8.65], [-7.04, 6.67, 8.77], [-8.76, 2.55, 8.77], [-12.6, 0.95, 9.73], [-9.52, 5.06, 9.73], [-6.54, 4.12, 10.15], [-9.26, 0.0, 10.16], [-11.67, 6.63, 10.99], [-10.45, 2.52, 10.99], [-8.02, 2.26, 11.11], [-7.78, 6.38, 11.11], [-10.99, 4.6, 12.07], [-11.12, 0.49, 12.07], [-7.24, 0.22, 12.21], [-8.56, 4.34, 12.21], [-12.47, 2.73, 13.06], [-9.65, 6.85, 13.06], [-6.49, 5.92, 13.54], [-9.31, 1.8, 13.54], [-11.72, 0.2, 14.39], [-10.4, 4.31, 14.39], [-7.97, 4.04, 14.53], [-7.83, 8.16, 14.53], [-10.99, 6.39, 15.46], [-11.12, 2.27, 15.46], [-7.24, 2.0, 15.6], [-8.56, 6.12, 15.6], [-12.47, 4.51, 16.45], [-9.65, 0.4, 16.45], [-6.49, 7.7, 16.93], [-9.31, 3.59, 16.93], [-11.72, 1.98, 17.78], [-10.4, 6.1, 17.78], [-7.97, 5.83, 17.92], [-7.83, 1.71, 17.92], [-10.99, 8.17, 18.85], [-11.12, 4.05, 18.85], [-7.24, 3.79, 18.99], [-8.56, 7.9, 18.99], [-12.47, 6.3, 19.84], [-9.65, 2.18, 19.84], [-6.49, 1.25, 20.33], [-9.31, 5.37, 20.33], [-11.72, 3.78, 21.15], [-10.43, 7.87, 21.17], [-7.97, 7.62, 21.29], [-7.81, 3.51, 21.3], [-11.01, 1.72, 22.18], [-11.13, 5.84, 22.21], [-7.19, 5.6, 22.34], [-8.58, 1.47, 22.31], [-12.59, 8.07, 23.42], [-9.61, 4.0, 23.17], [-6.5, 3.03, 23.58], [-9.24, 7.17, 23.65], [-11.69, 5.6, 24.51], [-10.37, 1.38, 24.43], [-7.99, 1.18, 24.61], [-7.79, 5.39, 24.66], [-10.88, 3.5, 25.4], [-10.98, 7.59, 25.63], [-7.27, 7.59, 26.26], [-8.37, 3.25, 25.63], [-11.21, 1.41, 27.03], [-9.44, 5.74, 26.55], [-1.74, 6.7, 37.73], [-12.27, 0.52, 37.5], [-12.27, 6.7, 35.7], [-1.74, 0.52, 35.71], [-1.74, 6.7, 33.68], [-12.27, 0.53, 33.68], [-12.25, 6.7, 31.7], [-1.72, 0.5, 31.7], [-1.7, 6.61, 29.8], [-12.24, 0.52, 29.67], [-0.05, 6.4, 27.65], [-1.8, 0.34, 27.61], [-10.16, 6.7, 37.73], [-8.06, 0.52, 37.5], [-8.06, 6.7, 35.7], [-10.16, 0.52, 35.71], [-10.17, 6.7, 33.68], [-8.06, 0.53, 33.68], [-8.06, 6.69, 31.7], [-10.2, 0.55, 31.71], [-10.19, 6.82, 29.68], [-8.07, 0.55, 29.9], [-8.15, 6.64, 27.47], [-9.68, 0.91, 27.71], [-5.95, 6.7, 37.73], [-3.85, 0.52, 37.5], [-3.84, 6.7, 35.7], [-5.95, 0.52, 35.71], [-5.96, 6.7, 33.68], [-3.85, 0.53, 33.68], [-3.87, 6.66, 31.69], [-5.92, 0.54, 31.69], [-5.98, 6.83, 29.64], [-3.8, 0.39, 29.7], [-3.56, 6.45, 27.79], [-6.87, 0.8, 27.45], [-1.74, 2.59, 37.73], [-12.27, 4.64, 37.5], [-12.27, 2.58, 35.7], [-1.74, 4.64, 35.71], [-1.74, 2.58, 33.68], [-12.27, 4.64, 33.68], [-12.26, 2.57, 31.69], [-1.75, 4.59, 31.71], [-1.72, 2.5, 29.74], [-12.29, 4.59, 29.73], [-12.38, 2.52, 27.68], [-1.87, 4.22, 27.45], [-10.16, 2.59, 37.73], [-8.06, 4.64, 37.5], [-8.06, 2.58, 35.7], [-10.16, 4.64, 35.71], [-10.17, 2.58, 33.68], [-8.06, 4.64, 33.68], [-8.05, 2.64, 31.71], [-10.16, 4.68, 31.68], [-10.13, 2.69, 29.7], [-8.06, 4.71, 29.7], [-8.12, 3.32, 27.32], [-10.37, 4.92, 27.8], [-5.95, 2.59, 37.73], [-3.85, 4.64, 37.5], [-3.84, 2.58, 35.7], [-5.95, 4.64, 35.71], [-5.96, 2.58, 33.68], [-3.85, 4.64, 33.68], [-3.86, 2.54, 31.67], [-5.95, 4.65, 31.64], [-6.01, 2.58, 29.61], [-3.83, 4.53, 29.72], [-3.79, 2.28, 27.77], [-5.91, 4.86, 27.84]], "largest_force_eV_per_A": 0.029}, "notes_on_the_results": {"warnings": ["The joined cell has rearranged, moving an atom of H in SrH₂ by 1.6 Å, and another search could end elsewhere."]}, "run_times": ["structure search with the learned potential PET-MAD and D3 (216 atoms): 507 s on 16 vCPUs (Intel Xeon).", "r²SCAN+rVV10 potentials and edges of a bulk crystal in our DFT code (12 atoms): 6 s on 16 vCPUs (Intel Xeon).", "HSE06 band edges of a bulk crystal in our DFT code (12 atoms): 5 s on 16 vCPUs (AMD EPYC).", "r²SCAN+rVV10 relaxation of a slab in our DFT code, 5 runs (72 to 216 atoms): 71 to 822 s each on 16 vCPUs (AMD EPYC, Intel Xeon).", "r²SCAN+rVV10 single point of a slab in our DFT code, 2 runs (216 atoms): 638 to 641 s each on 60 vCPUs (Intel Xeon).", "r²SCAN+rVV10 single point of a slab in our DFT code, 3 runs (72 to 144 atoms): 72 to 257 s each on 16 vCPUs (Intel Xeon)."]}